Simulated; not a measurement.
{"series": "Adsorption of the dimethylaminosilanes on bare AlN(10-10)", "what_changes": "the number of amino groups", "about": "These values are gathered from the members' own records, and the series may have further members that aren't given here. A pair of members is compared in the methods that have both. The methods disagree on it if two put it in opposite orders, each by more than any stated margin, and it's otherwise too close to tell if one is within that margin. Signs are counted likewise. A percentage is null where the mean size is within the margin. Agreement between methods doesn't show that they're right.", "quantities": [{"quantity": "adsorption energy, in eV", "methods_and_checks": ["Plane-wave PAW DFT, with one adsorbate in a periodic slab's cell. A learned potential proposed the poses, r²SCAN+rVV10 relaxed the best, and the other functionals took its lowest structure, which they relaxed again on metals and left as it was elsewhere, so another form may be lower in them. Each value is for the lowest structure found in which the adsorbate stays whole, counted from the clean slab and the free adsorbate, and is negative for binding. A member that reacted in every start, or in effect in its lowest structure, is missing. Reactions weren't searched for and no barrier was calculated, so a member with no remark on a lower product may be only metastable too. Members can also differ in their cell, as each one's coverage shows, and unlike surfaces in their slab's thickness and in how fully they're ended."], "members": [{"member": "SiH4", "note": "1.1 per nm²; H partly bonded to the surface's Al at 1.89 Å; the search also met a lower product of a reaction, at -2.58 eV in r²SCAN+rVV10; its class is unchecked against measurements", "r²SCAN+rVV10": -0.58, "rev-vdW-DF2": -0.53, "RPBE-D3": -0.54, "HSE06-D3": -0.71, "ωB97M-V": -0.6}, {"member": "SiH3(NMe2)", "note": "1.1 per nm²; Si bonded to the surface's N at 1.85 Å; the search also met a lower product of a reaction, at -4.01 eV in r²SCAN+rVV10; its class is unchecked against measurements", "r²SCAN+rVV10": -2.15, "rev-vdW-DF2": -1.96, "RPBE-D3": -2.0, "HSE06-D3": -2.36, "ωB97M-V": -2.18}, {"member": "SiH(NMe2)3", "note": "1.1 per nm²; N bonded to the surface's Al at 2.10 Å; the search also met a lower product of a reaction, at -4.12 eV in r²SCAN+rVV10; its class is unchecked against measurements", "r²SCAN+rVV10": -2.57, "rev-vdW-DF2": -2.3, "RPBE-D3": -2.34, "HSE06-D3": -2.81, "ωB97M-V": -2.78}], "agreement": {"margin": 0.05, "all methods": {"on_each_member's_sign": {"agree": 3, "disagree": 0}, "on_each_pair's_order": {"agree": 3, "disagree": 0}}, "rev-vdW-DF2 against r²SCAN+rVV10": {"on_each_member's_sign": {"agree": 3, "disagree": 0}, "on_each_pair's_order": {"agree": 3, "disagree": 0}, "mean_difference": 0.17, "mean_absolute_difference_as_percent_of_the_mean_size": 9.6, "mean_absolute_difference_in_changes_between_members_as_percent_of_their_mean_size": 11.1}, "RPBE-D3 against r²SCAN+rVV10": {"on_each_member's_sign": {"agree": 3, "disagree": 0}, "on_each_pair's_order": {"agree": 3, "disagree": 0}, "mean_difference": 0.14, "mean_absolute_difference_as_percent_of_the_mean_size": 7.9, "mean_absolute_difference_in_changes_between_members_as_percent_of_their_mean_size": 9.5}, "HSE06-D3 against r²SCAN+rVV10": {"on_each_member's_sign": {"agree": 3, "disagree": 0}, "on_each_pair's_order": {"agree": 3, "disagree": 0}, "mean_difference": -0.193, "mean_absolute_difference_as_percent_of_the_mean_size": 10.9, "mean_absolute_difference_in_changes_between_members_as_percent_of_their_mean_size": 5.5}, "ωB97M-V against r²SCAN+rVV10": {"on_each_member's_sign": {"agree": 3, "disagree": 0}, "on_each_pair's_order": {"agree": 3, "disagree": 0}, "mean_difference": -0.0867, "mean_absolute_difference_as_percent_of_the_mean_size": 4.9, "mean_absolute_difference_in_changes_between_members_as_percent_of_their_mean_size": 9.5}}}]}